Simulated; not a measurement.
{"series": "Adsorption of compounds of Ti on Si₀.₅Ge₀.₅(100)-(2×1), with one Cl on each dimer atom", "what_changes": "the ligands", "about": "These values are gathered from the members' own records, and the series may have further members that aren't given here. A pair of members is compared in the methods that have both. The methods disagree on it if two put it in opposite orders, each by more than any stated margin, and it's otherwise too close to tell if one is within that margin. Signs are counted likewise. A percentage is null where the mean size is within the margin. Agreement between methods doesn't show that they're right.", "quantities": [{"quantity": "adsorption energy, in eV", "methods_and_checks": ["Plane-wave PAW DFT, with one adsorbate in a periodic slab's cell. A learned potential proposed the poses, r²SCAN+rVV10 relaxed the best, and the other functionals took its lowest structure, which they relaxed again on metals and left as it was elsewhere, so another form may be lower in them. Each value is for the lowest structure found in which the adsorbate stays whole, counted from the clean slab and the free adsorbate, and is negative for binding. A member that reacted in every start, or in effect in its lowest structure, is missing. Reactions weren't searched for and no barrier was calculated, so a member with no remark on a lower product may be only metastable too. Members can also differ in their cell, as each one's coverage shows, and unlike surfaces in their slab's thickness and in how fully they're ended."], "members": [{"member": "TiCl4", "note": "0.8 per nm²; no bond to the surface; its class is unchecked against measurements", "r²SCAN+rVV10": -0.31, "rev-vdW-DF2": -0.27, "RPBE-D3": -0.28, "HSE06-D3": -0.41, "ωB97M-V": -0.35}, {"member": "Ti(NMe2)4", "note": "0.8 per nm²; no bond to the surface; the search also met a lower product of a reaction, at -1.63 eV in r²SCAN+rVV10; its class is unchecked against measurements; its own record has a doubt", "r²SCAN+rVV10": -0.61, "rev-vdW-DF2": -0.55, "RPBE-D3": -0.56, "HSE06-D3": -0.64}, {"member": "Ti(OiPr)4", "note": "0.4 per nm²; no bond to the surface; the search also met a lower product of a reaction, at -1.09 eV in r²SCAN+rVV10; its class is unchecked against measurements", "r²SCAN+rVV10": -0.78, "rev-vdW-DF2": -0.69, "RPBE-D3": -0.66, "HSE06-D3": -0.8}], "agreement": {"margin": 0.05, "all methods": {"on_each_member's_sign": {"agree": 3, "disagree": 0}, "on_each_pair's_order": {"agree": 3, "disagree": 0}}, "rev-vdW-DF2 against r²SCAN+rVV10": {"on_each_member's_sign": {"agree": 3, "disagree": 0}, "on_each_pair's_order": {"agree": 3, "disagree": 0}, "mean_difference": 0.0633, "mean_absolute_difference_as_percent_of_the_mean_size": 11.2, "mean_absolute_difference_in_changes_between_members_as_percent_of_their_mean_size": 10.6}, "RPBE-D3 against r²SCAN+rVV10": {"on_each_member's_sign": {"agree": 3, "disagree": 0}, "on_each_pair's_order": {"agree": 3, "disagree": 0}, "mean_difference": 0.0667, "mean_absolute_difference_as_percent_of_the_mean_size": 11.8, "mean_absolute_difference_in_changes_between_members_as_percent_of_their_mean_size": 19.1}, "HSE06-D3 against r²SCAN+rVV10": {"on_each_member's_sign": {"agree": 3, "disagree": 0}, "on_each_pair's_order": {"agree": 3, "disagree": 0}, "mean_difference": -0.05, "mean_absolute_difference_as_percent_of_the_mean_size": 8.8, "mean_absolute_difference_in_changes_between_members_as_percent_of_their_mean_size": 17.0}}}]}